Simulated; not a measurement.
{"formula": "FrY(SeO4)2", "space_group": "P-3", "property": "orbital make-up of the electronic states", "method": {"name": "r²SCAN, with Löwdin's projections of the states", "program": "our DFT code", "known_error": "In our tests on 61 crystals, our DFT code and VASP agreed within 0.05 eV on a centre and 1 point on a share nine times in ten, but another choice of orbitals often changes a share by 10 to 60% of itself, and typically moves a centre by 0.1 eV, or by 0.3 for an early metal's d and 0.7 for a metal's p."}, "notes": ["Our DFT code projects the states on free atoms' orbitals, made orthogonal by Löwdin's method, and our own script averages over energy, so counts and shares are approximate.", "A shell's centre is the mean energy of the middle 80% of its filled states, over all its element's atoms, and its marks are the means around their 10% and 90% points. Its count includes its share of the bonds, so a formally empty shell has one too.", "What a shell has below the lowest energy that is counted, as in the 2s bands of N, O and F, is left out, so its count can be short.", "Energies are from the valence-band top, and states are counted down to −12 eV. A shell may have gaps between its marks, so its centre is a mean and needn't be a level. Weight in a distant band can pull a mark far out, and the centre too.", "The shares of the highest filled and the lowest empty state are means over any states that are degenerate with them. Those within 0.3 eV can differ, since a flatter band nearby can outweigh that state.", "The d shell of Y is wide enough to take in part of the neighbours' states, so its weight in the filled states can be too high.", "These states are calculated without spin–orbit coupling, which would split Se 4p.", "The remaining notes are on the crystal's structure and ground state.", "Nearly all the compounds of Fr from which the hull is built are copies of like elements' compounds, so a missing competing phase is likelier than usual.", "The gap in r²SCAN is typically 20 to 30% too narrow, by our tests."], "caution": "Some of these results are doubtful; see the notes after them.", "structure": {"cell": {"a": 5.474, "c": 9.144}, "sites": [["Fr", "1a", 0, 0, 0], ["Y", "1b", 0, 0, 0.5], ["Se", "2d", "1/3", "2/3", 0.2888], ["O", "2d", "1/3", "2/3", 0.1121], ["O", "6g", 0.0837, 0.3599, 0.3516]], "relaxed_in": "r²SCAN", "starting_structure": "a guess, made by putting other elements into another crystal's structure, with its cell estimated from like compounds, by learned potentials and a fit to DFT's volumes"}, "values": {"filled_shells": {"Y 4d": {"electrons_per_atom": 1.1, "centre_eV": -3.01, "lower_mark_eV": -7.1, "upper_mark_eV": -0.8}, "Se 4p": {"electrons_per_atom": 1.4, "centre_eV": -5.01, "lower_mark_eV": -5.6, "upper_mark_eV": -3.2}, "O 2p": {"electrons_per_atom": 4.9, "centre_eV": -1.81, "lower_mark_eV": -5.4, "upper_mark_eV": -0.1}}, "shares_within_0.3_eV_of_the_valence_band_top_percent": {"O 2p": 97, "Y 4d": 1, "the rest": 2}, "shares_within_0.3_eV_of_the_conduction_band_bottom_percent": {"O 2p": 26, "Y 4d": 1, "Se 4p": 1, "the rest": 72}, "shares_of_the_highest_filled_state_percent": {"O 2p": 97, "the rest": 3}, "shares_of_the_lowest_empty_state_percent": {"O 2p": 23, "Y 4d": 1, "the rest": 76}}, "ground_state": {"method": "r²SCAN", "program": "our DFT code", "energy_above_hull_meV_per_atom": 0, "magnetic_order": "none"}, "notes_on_the_results": {"notes": ["The rest of the states lies in shells that aren't named, such as most elements' outer s, or in no orbital, as between the atoms. At the conduction-band bottom it is so large that the named shells are a poor description. Most metals' empty p shells aren't projected on, so their neighbours' counts and shares take in part of that weight."]}, "run_times": {"this_property": ["Our DFT code, r²SCAN single point with density of states (12 atoms, 108 k-points, 864-point k-mesh for the density of states): 17 s on 16 vCPUs (Intel Xeon)."]}}